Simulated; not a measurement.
{"series": "Selective deposition: RuCpEt(CO)₂ [dicarbonyl(cyclopentadienyl)(ethyl)ruthenium] on a layer of each inhibitor on amorphous SiO₂ with 4.1 OH per nm²", "what_changes": "the inhibitor", "about": "These values are gathered from the members' own records, and the series may have further members that aren't given here. A pair of members is compared in the methods that have both. The methods disagree on it if two put it in opposite orders, each by more than any stated margin, and it's otherwise too close to tell if one is within that margin. Signs are counted likewise. A percentage is null where the mean size is within the margin. Agreement between methods doesn't show that they're right.", "quantities": [{"quantity": "the whole precursor's adsorption energy on the full layer, in eV", "methods_and_checks": ["Plane-wave PAW DFT on slabs in the DFT code. Learned potentials proposed the structures, r²SCAN+rVV10 converged them, and any other method is a single point on those. Energies have no zero-point terms. Each member has the fastest of its searched reactions, by transition-state theory at 250 °C and 10 Pa, so the sort can change along the series. A product can fall back until its by-product leaves, or until a further step uses it up, which is assumed to take a second. An H atom that splits off an arriving molecule on a metal is assumed not to return. The layer is one packing in a small periodic cell, on an ideal slab, and a missing molecule repeats in every cell. A real layer has a range of gaps, and boundaries and dirt, and can spread aside to make room. A co-reactant can also change it, as by hydrolysing a silane's remaining ligands. So these numbers don't say whether a real film grows. No barrier in a layer has been checked against a measurement. Forty cases on layers were searched again, from another seed and with twice the effort. In r²SCAN+rVV10, 76 bound states moved by 0.06 eV on average (5% of the binding), and three were lower by 0.2 to 0.9 eV. 126 reactions' tops moved by 0.15 eV (13% of their mean distance from the gas's level): 12 were lower by 0.2 to 1.3 eV, and 14 higher by 0.2 to 1.0. So the fastest rate at 250 °C moved over a hundredfold on 17 of 75 faces. Both searches share their potentials and their rules for sites, and can miss the same path. These are calculated steps on ideal slabs, and no forecast of whether or where a film grows, even where the methods agree. A rule that we built on such steps called 22 of 50 published cases of selective deposition rightly (44%), where always saying “no selectivity” gets 25."], "members": [{"member": "AcOH [acetic acid]", "r²SCAN+rVV10": -0.73, "rev-vdW-DF2": -0.65, "optB88-vdW": -0.95, "HSE06-D3(BJ)": -0.75, "ωB97M-V": -0.79}, {"member": "SiMe₂(NMe₂)₂ [bis(dimethylamino)dimethylsilane]", "r²SCAN+rVV10": -0.78, "rev-vdW-DF2": -0.72, "optB88-vdW": -1.02, "HSE06-D3(BJ)": -0.8, "ωB97M-V": -0.83}, {"member": "SiMe₃(NMe₂) [(dimethylamino)trimethylsilane]", "r²SCAN+rVV10": -0.6, "rev-vdW-DF2": -0.49, "optB88-vdW": -0.84, "HSE06-D3(BJ)": -0.62, "ωB97M-V": -0.71}], "agreement": {"margin": 0.1, "all methods": {"on_each_member's_sign": {"agree": 3, "disagree": 0}, "on_each_pair's_order": {"agree": 1, "disagree": 0, "too_close_to_tell": 2}}, "rev-vdW-DF2 against r²SCAN+rVV10": {"on_each_member's_sign": {"agree": 3, "disagree": 0}, "on_each_pair's_order": {"agree": 2, "disagree": 0, "too_close_to_tell": 1}, "mean_difference": 0.0833, "mean_absolute_difference_as_percent_of_the_mean_size": 11.8, "mean_absolute_difference_in_changes_between_members_as_percent_of_their_mean_size": 27.8}, "optB88-vdW against r²SCAN+rVV10": {"on_each_member's_sign": {"agree": 3, "disagree": 0}, "on_each_pair's_order": {"agree": 2, "disagree": 0, "too_close_to_tell": 1}, "mean_difference": -0.233, "mean_absolute_difference_as_percent_of_the_mean_size": 33.2, "mean_absolute_difference_in_changes_between_members_as_percent_of_their_mean_size": 11.1}, "HSE06-D3(BJ) against r²SCAN+rVV10": {"on_each_member's_sign": {"agree": 3, "disagree": 0}, "on_each_pair's_order": {"agree": 2, "disagree": 0, "too_close_to_tell": 1}, "mean_difference": -0.02, "mean_absolute_difference_as_percent_of_the_mean_size": 2.8, "mean_absolute_difference_in_changes_between_members_as_percent_of_their_mean_size": 0.0}, "ωB97M-V against r²SCAN+rVV10": {"on_each_member's_sign": {"agree": 3, "disagree": 0}, "on_each_pair's_order": {"agree": 1, "disagree": 0, "too_close_to_tell": 2}, "mean_difference": -0.0733, "mean_absolute_difference_as_percent_of_the_mean_size": 10.4, "mean_absolute_difference_in_changes_between_members_as_percent_of_their_mean_size": 33.3}}}, {"quantity": "the energy of the fastest reaction's top on the full layer, from the reactants, in eV", "methods_and_checks": ["Plane-wave PAW DFT on slabs in the DFT code. Learned potentials proposed the structures, r²SCAN+rVV10 converged them, and any other method is a single point on those. Energies have no zero-point terms. Each member has the fastest of its searched reactions, by transition-state theory at 250 °C and 10 Pa, so the sort can change along the series. A product can fall back until its by-product leaves, or until a further step uses it up, which is assumed to take a second. An H atom that splits off an arriving molecule on a metal is assumed not to return. The layer is one packing in a small periodic cell, on an ideal slab, and a missing molecule repeats in every cell. A real layer has a range of gaps, and boundaries and dirt, and can spread aside to make room. A co-reactant can also change it, as by hydrolysing a silane's remaining ligands. So these numbers don't say whether a real film grows. No barrier in a layer has been checked against a measurement. Forty cases on layers were searched again, from another seed and with twice the effort. In r²SCAN+rVV10, 76 bound states moved by 0.06 eV on average (5% of the binding), and three were lower by 0.2 to 0.9 eV. 126 reactions' tops moved by 0.15 eV (13% of their mean distance from the gas's level): 12 were lower by 0.2 to 1.3 eV, and 14 higher by 0.2 to 1.0. So the fastest rate at 250 °C moved over a hundredfold on 17 of 75 faces. Both searches share their potentials and their rules for sites, and can miss the same path. These are calculated steps on ideal slabs, and no forecast of whether or where a film grows, even where the methods agree. A rule that we built on such steps called 22 of 50 published cases of selective deposition rightly (44%), where always saying “no selectivity” gets 25."], "members": [{"member": "AcOH [acetic acid]", "note": "O–H* + RuCpEt(CO)₂ → O–RuEt(CO)₂* + CpH.", "r²SCAN+rVV10": 1.71, "rev-vdW-DF2": 1.89, "optB88-vdW": 1.52, "HSE06-D3(BJ)": 1.94, "ωB97M-V": 1.94}, {"member": "SiMe₂(NMe₂)₂ [bis(dimethylamino)dimethylsilane]", "note": "O–H* + RuCpEt(CO)₂ → O–RuEt(CO)₂* + CpH.", "r²SCAN+rVV10": 1.6, "rev-vdW-DF2": 1.78, "optB88-vdW": 1.37, "HSE06-D3(BJ)": 1.88, "ωB97M-V": 1.67}, {"member": "SiMe₃(NMe₂) [(dimethylamino)trimethylsilane]", "note": "O–H* + RuCpEt(CO)₂ → O–RuEt(CO)₂* + CpH.", "r²SCAN+rVV10": 2.64, "rev-vdW-DF2": 2.94, "optB88-vdW": 2.43, "HSE06-D3(BJ)": 2.84, "ωB97M-V": 2.51}], "agreement": {"margin": 0.1, "all methods": {"on_each_member's_sign": {"agree": 3, "disagree": 0}, "on_each_pair's_order": {"agree": 2, "disagree": 0, "too_close_to_tell": 1}}, "rev-vdW-DF2 against r²SCAN+rVV10": {"on_each_member's_sign": {"agree": 3, "disagree": 0}, "on_each_pair's_order": {"agree": 3, "disagree": 0}, "mean_difference": 0.22, "mean_absolute_difference_as_percent_of_the_mean_size": 11.1, "mean_absolute_difference_in_changes_between_members_as_percent_of_their_mean_size": 11.5}, "optB88-vdW against r²SCAN+rVV10": {"on_each_member's_sign": {"agree": 3, "disagree": 0}, "on_each_pair's_order": {"agree": 3, "disagree": 0}, "mean_difference": -0.21, "mean_absolute_difference_as_percent_of_the_mean_size": 10.6, "mean_absolute_difference_in_changes_between_members_as_percent_of_their_mean_size": 3.8}, "HSE06-D3(BJ) against r²SCAN+rVV10": {"on_each_member's_sign": {"agree": 3, "disagree": 0}, "on_each_pair's_order": {"agree": 2, "disagree": 0, "too_close_to_tell": 1}, "mean_difference": 0.237, "mean_absolute_difference_as_percent_of_the_mean_size": 11.9, "mean_absolute_difference_in_changes_between_members_as_percent_of_their_mean_size": 7.7}, "ωB97M-V against r²SCAN+rVV10": {"on_each_member's_sign": {"agree": 3, "disagree": 0}, "on_each_pair's_order": {"agree": 3, "disagree": 0}, "mean_difference": 0.0567, "mean_absolute_difference_as_percent_of_the_mean_size": 7.2, "mean_absolute_difference_in_changes_between_members_as_percent_of_their_mean_size": 34.6}}}, {"quantity": "the whole precursor's adsorption energy on the layer with one molecule missing, in eV", "methods_and_checks": ["Plane-wave PAW DFT on slabs in the DFT code. Learned potentials proposed the structures, r²SCAN+rVV10 converged them, and any other method is a single point on those. Energies have no zero-point terms. Each member has the fastest of its searched reactions, by transition-state theory at 250 °C and 10 Pa, so the sort can change along the series. A product can fall back until its by-product leaves, or until a further step uses it up, which is assumed to take a second. An H atom that splits off an arriving molecule on a metal is assumed not to return. The layer is one packing in a small periodic cell, on an ideal slab, and a missing molecule repeats in every cell. A real layer has a range of gaps, and boundaries and dirt, and can spread aside to make room. A co-reactant can also change it, as by hydrolysing a silane's remaining ligands. So these numbers don't say whether a real film grows. No barrier in a layer has been checked against a measurement. Forty cases on layers were searched again, from another seed and with twice the effort. In r²SCAN+rVV10, 76 bound states moved by 0.06 eV on average (5% of the binding), and three were lower by 0.2 to 0.9 eV. 126 reactions' tops moved by 0.15 eV (13% of their mean distance from the gas's level): 12 were lower by 0.2 to 1.3 eV, and 14 higher by 0.2 to 1.0. So the fastest rate at 250 °C moved over a hundredfold on 17 of 75 faces. Both searches share their potentials and their rules for sites, and can miss the same path. These are calculated steps on ideal slabs, and no forecast of whether or where a film grows, even where the methods agree. A rule that we built on such steps called 22 of 50 published cases of selective deposition rightly (44%), where always saying “no selectivity” gets 25."], "members": [{"member": "AcOH [acetic acid]", "r²SCAN+rVV10": -0.75, "rev-vdW-DF2": -0.62, "optB88-vdW": -0.91, "HSE06-D3(BJ)": -0.74, "ωB97M-V": -0.8}, {"member": "SiMe₂(NMe₂)₂ [bis(dimethylamino)dimethylsilane]", "r²SCAN+rVV10": -0.77, "rev-vdW-DF2": -0.72, "optB88-vdW": -1.02, "HSE06-D3(BJ)": -0.83, "ωB97M-V": -0.84}, {"member": "SiMe₃(NMe₂) [(dimethylamino)trimethylsilane]", "r²SCAN+rVV10": -0.7, "rev-vdW-DF2": -0.67, "optB88-vdW": -0.95, "HSE06-D3(BJ)": -0.81, "ωB97M-V": -0.77}], "agreement": {"margin": 0.1, "all methods": {"on_each_member's_sign": {"agree": 3, "disagree": 0}, "on_each_pair's_order": {"agree": 0, "disagree": 0, "too_close_to_tell": 3}}, "rev-vdW-DF2 against r²SCAN+rVV10": {"on_each_member's_sign": {"agree": 3, "disagree": 0}, "on_each_pair's_order": {"agree": 0, "disagree": 0, "too_close_to_tell": 3}, "mean_difference": 0.07, "mean_absolute_difference_as_percent_of_the_mean_size": 9.5, "mean_absolute_difference_in_changes_between_members_as_percent_of_their_mean_size": null}, "optB88-vdW against r²SCAN+rVV10": {"on_each_member's_sign": {"agree": 3, "disagree": 0}, "on_each_pair's_order": {"agree": 0, "disagree": 0, "too_close_to_tell": 3}, "mean_difference": -0.22, "mean_absolute_difference_as_percent_of_the_mean_size": 29.7, "mean_absolute_difference_in_changes_between_members_as_percent_of_their_mean_size": null}, "HSE06-D3(BJ) against r²SCAN+rVV10": {"on_each_member's_sign": {"agree": 3, "disagree": 0}, "on_each_pair's_order": {"agree": 0, "disagree": 0, "too_close_to_tell": 3}, "mean_difference": -0.0533, "mean_absolute_difference_as_percent_of_the_mean_size": 8.1, "mean_absolute_difference_in_changes_between_members_as_percent_of_their_mean_size": null}, "ωB97M-V against r²SCAN+rVV10": {"on_each_member's_sign": {"agree": 3, "disagree": 0}, "on_each_pair's_order": {"agree": 0, "disagree": 0, "too_close_to_tell": 3}, "mean_difference": -0.0633, "mean_absolute_difference_as_percent_of_the_mean_size": 8.6, "mean_absolute_difference_in_changes_between_members_as_percent_of_their_mean_size": null}}}, {"quantity": "the energy of the fastest reaction's top on the layer with one molecule missing, from the reactants, in eV", "methods_and_checks": ["Plane-wave PAW DFT on slabs in the DFT code. Learned potentials proposed the structures, r²SCAN+rVV10 converged them, and any other method is a single point on those. Energies have no zero-point terms. Each member has the fastest of its searched reactions, by transition-state theory at 250 °C and 10 Pa, so the sort can change along the series. A product can fall back until its by-product leaves, or until a further step uses it up, which is assumed to take a second. An H atom that splits off an arriving molecule on a metal is assumed not to return. The layer is one packing in a small periodic cell, on an ideal slab, and a missing molecule repeats in every cell. A real layer has a range of gaps, and boundaries and dirt, and can spread aside to make room. A co-reactant can also change it, as by hydrolysing a silane's remaining ligands. So these numbers don't say whether a real film grows. No barrier in a layer has been checked against a measurement. Forty cases on layers were searched again, from another seed and with twice the effort. In r²SCAN+rVV10, 76 bound states moved by 0.06 eV on average (5% of the binding), and three were lower by 0.2 to 0.9 eV. 126 reactions' tops moved by 0.15 eV (13% of their mean distance from the gas's level): 12 were lower by 0.2 to 1.3 eV, and 14 higher by 0.2 to 1.0. So the fastest rate at 250 °C moved over a hundredfold on 17 of 75 faces. Both searches share their potentials and their rules for sites, and can miss the same path. These are calculated steps on ideal slabs, and no forecast of whether or where a film grows, even where the methods agree. A rule that we built on such steps called 22 of 50 published cases of selective deposition rightly (44%), where always saying “no selectivity” gets 25."], "members": [{"member": "AcOH [acetic acid]", "note": "O–H* + RuCpEt(CO)₂ → O–RuEt(CO)₂* + CpH.", "r²SCAN+rVV10": 0.79, "rev-vdW-DF2": 0.88, "optB88-vdW": 0.47, "HSE06-D3(BJ)": 0.86, "ωB97M-V": 1.14}, {"member": "SiMe₂(NMe₂)₂ [bis(dimethylamino)dimethylsilane]", "note": "O–H* + RuCpEt(CO)₂ → O–Ru(C₅H₅)(CO)₂* + C₂H₆.", "r²SCAN+rVV10": 1.17, "rev-vdW-DF2": 1.22, "optB88-vdW": 0.85, "HSE06-D3(BJ)": 1.13, "ωB97M-V": 1.01}, {"member": "SiMe₃(NMe₂) [(dimethylamino)trimethylsilane]", "note": "O–H* + RuCpEt(CO)₂ → O–RuEt(CO)₂* + CpH.", "r²SCAN+rVV10": 1.0, "rev-vdW-DF2": 1.22, "optB88-vdW": 0.79, "HSE06-D3(BJ)": 1.17, "ωB97M-V": 1.25}], "agreement": {"margin": 0.1, "all methods": {"on_each_member's_sign": {"agree": 3, "disagree": 0}, "on_each_pair's_order": {"agree": 1, "disagree": 2}}, "rev-vdW-DF2 against r²SCAN+rVV10": {"on_each_member's_sign": {"agree": 3, "disagree": 0}, "on_each_pair's_order": {"agree": 2, "disagree": 0, "too_close_to_tell": 1}, "mean_difference": 0.12, "mean_absolute_difference_as_percent_of_the_mean_size": 12.2, "mean_absolute_difference_in_changes_between_members_as_percent_of_their_mean_size": 44.7}, "optB88-vdW against r²SCAN+rVV10": {"on_each_member's_sign": {"agree": 3, "disagree": 0}, "on_each_pair's_order": {"agree": 2, "disagree": 0, "too_close_to_tell": 1}, "mean_difference": -0.283, "mean_absolute_difference_as_percent_of_the_mean_size": 28.7, "mean_absolute_difference_in_changes_between_members_as_percent_of_their_mean_size": 28.9}, "HSE06-D3(BJ) against r²SCAN+rVV10": {"on_each_member's_sign": {"agree": 3, "disagree": 0}, "on_each_pair's_order": {"agree": 2, "disagree": 0, "too_close_to_tell": 1}, "mean_difference": 0.0667, "mean_absolute_difference_as_percent_of_the_mean_size": 9.5, "mean_absolute_difference_in_changes_between_members_as_percent_of_their_mean_size": 55.3}, "ωB97M-V against r²SCAN+rVV10": {"on_each_member's_sign": {"agree": 3, "disagree": 0}, "on_each_pair's_order": {"agree": 1, "disagree": 2}, "mean_difference": 0.147, "mean_absolute_difference_as_percent_of_the_mean_size": 25.7, "mean_absolute_difference_in_changes_between_members_as_percent_of_their_mean_size": 134.2}}}]}